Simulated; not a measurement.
{"material": "amorphous Si₅₇Y₃₃Ta₁₀ oxide", "family": "silicate, aluminate and oxynitride glasses", "design": {"Al": 0, "Mg": 0, "Sr": 0, "La": 0, "Y": 33, "Sc": 0, "Ta": 10, "Ti": 0, "nitrogen": 0}, "nominal_atomic_percent": {"Si": 19.76, "Y": 11.44, "Ta": 3.47, "O": 65.34}, "method": "One small cell of this glass, which a learned potential quenched from the melt. r²SCAN in the DFT code relaxed the atoms without spin, in a cell whose volume the potential had set, and HSE06 was run on the result. A gap lies between a cell's highest filled and lowest empty levels at Γ, so tail and defect states count. The formation energy is from the elements' crystals and O₂ and N₂ molecules, with no correction. The quench is many orders of magnitude faster than any real melt's, and the glass has no hydrogen or pores, so a deposited film may be denser or lighter. This composition may crystallise or unmix when it is really melted.", "check_against_measurements": "None of these values has been checked against measurements.", "atoms_in_the_cell": {"O": 52, "Si": 16, "Ta": 2, "Y": 10}, "shows_crystalline_order": false, "formation_energy_ev_per_atom": -3.23, "r2scan_gap_ev": 4.708, "hse06_gap_ev": 5.881, "relaxation": {"converged": true, "steps": 8, "energy_change_ev": -0.104, "largest_force_left_ev_per_angstrom": 0.042}, "structure_from_the_learned_potential": {"cubic_cell_side_angstrom": 10.435, "positions_angstrom": {"O": [[9.863, 6.746, 4.147], [6.867, 3.691, 0.227], [10.03, 6.177, 0.116], [4.134, 4.526, 9.224], [2.55, 4.349, 5.265], [0.848, 3.946, 0.417], [8.18, 3.414, 4.925], [7.486, 0.29, 0.421], [9.7, 0.16, 8.656], [0.027, 2.005, 4.208], [1.426, 5.931, 2.122], [6.088, 8.671, 1.253], [7.615, 6.219, 2.532], [6.967, 7.631, 7.406], [6.034, 3.611, 6.515], [3.785, 9.257, 2.492], [7.366, 5.827, 5.744], [4.646, 6.767, 2.205], [2.142, 9.36, 7.338], [2.985, 9.739, 4.948], [3.81, 3.954, 2.592], [3.866, 1.275, 3.531], [6.1, 9.421, 9.13], [4.246, 1.613, 8.909], [8.952, 2.93, 1.387], [4.748, 9.023, 7.084], [4.087, 7.11, 4.96], [10.089, 9.264, 5.306], [10.345, 0.571, 0.881], [7.169, 10.206, 6.78], [7.893, 2.271, 8.646], [9.556, 8.031, 1.888], [7.64, 1.247, 3.079], [10.371, 2.672, 8.739], [3.376, 6.751, 7.731], [1.932, 2.189, 6.842], [0.323, 8.681, 10.06], [0.081, 3.957, 6.057], [9.392, 1.569, 6.451], [2.138, 6.075, 9.955], [5.982, 4.749, 4.021], [3.783, 8.39, 0.031], [1.749, 0.454, 9.497], [8.095, 5.35, 8.296], [5.443, 2.265, 1.708], [8.177, 8.178, 10.132], [9.488, 7.084, 6.755], [1.933, 4.534, 7.888], [7.895, 8.342, 3.907], [2.682, 2.027, 1.265], [1.468, 7.306, 5.56], [5.622, 9.652, 4.298]], "Si": [[6.837, 4.292, 5.326], [1.678, 3.75, 6.441], [6.994, 9.229, 0.044], [1.098, 5.544, 0.626], [9.618, 2.818, 5.343], [9.631, 7.777, 0.311], [3.899, 2.351, 2.285], [2.993, 5.531, 8.702], [6.328, 9.092, 7.519], [0.305, 10.317, 9.929], [4.144, 10.109, 3.843], [8.037, 6.435, 7.137], [10.3, 7.646, 5.449], [4.494, 8.241, 1.434], [9.269, 1.641, 8.132], [8.763, 7.244, 3.053]], "Ta": [[3.123, 8.044, 6.335], [7.354, 1.892, 1.398]], "Y": [[7.846, 10.306, 4.764], [5.809, 4.816, 1.842], [1.215, 0.325, 5.903], [2.857, 5.674, 3.676], [2.263, 2.586, 9.338], [8.998, 4.092, 9.82], [5.787, 3.106, 8.574], [3.665, 9.929, 8.975], [6.074, 7.172, 4.138], [0.509, 2.234, 1.992]]}}, "structure_relaxed_by_dft": {"cubic_cell_side_angstrom": 10.435, "positions_angstrom": {"O": [[9.876, 6.778, 4.159], [6.871, 3.739, 0.224], [10.051, 6.193, 0.144], [4.056, 4.451, 9.162], [2.467, 4.346, 5.229], [0.836, 3.951, 0.416], [8.152, 3.36, 4.91], [7.505, 0.275, 0.385], [9.686, 0.158, 8.681], [0.01, 1.994, 4.211], [1.471, 5.917, 2.123], [6.107, 8.683, 1.259], [7.641, 6.247, 2.555], [6.926, 7.613, 7.327], [6.039, 3.603, 6.519], [3.823, 9.253, 2.51], [7.416, 5.793, 5.727], [4.698, 6.766, 2.214], [2.134, 9.375, 7.336], [3.002, 9.744, 4.953], [3.856, 3.946, 2.565], [3.929, 1.279, 3.516], [6.112, 9.386, 9.128], [4.239, 1.586, 8.932], [8.933, 2.895, 1.363], [4.727, 9.025, 7.106], [4.078, 7.132, 4.945], [10.094, 9.289, 5.31], [10.351, 0.559, 0.894], [7.133, 10.21, 6.783], [7.886, 2.272, 8.664], [9.57, 8.061, 1.906], [7.547, 1.26, 3.055], [10.367, 2.661, 8.755], [3.379, 6.742, 7.711], [1.923, 2.22, 6.837], [0.342, 8.694, 10.072], [0.022, 3.952, 6.066], [9.387, 1.551, 6.466], [2.161, 6.075, 9.962], [5.973, 4.743, 4.034], [3.794, 8.359, 0.057], [1.75, 0.461, 9.494], [8.102, 5.387, 8.304], [5.427, 2.243, 1.595], [8.192, 8.15, 10.139], [9.468, 7.123, 6.75], [1.866, 4.569, 7.863], [7.904, 8.364, 3.936], [2.664, 2.024, 1.289], [1.466, 7.337, 5.61], [5.639, 9.647, 4.335]], "Si": [[6.835, 4.276, 5.33], [1.623, 3.77, 6.431], [7.01, 9.209, 0.035], [1.115, 5.539, 0.634], [9.598, 2.797, 5.348], [9.653, 7.785, 0.325], [3.918, 2.342, 2.256], [2.955, 5.523, 8.669], [6.308, 9.085, 7.515], [0.31, 10.324, 9.931], [4.17, 10.114, 3.854], [8.041, 6.437, 7.124], [10.302, 7.673, 5.464], [4.519, 8.239, 1.448], [9.266, 1.639, 8.15], [8.775, 7.279, 3.076]], "Ta": [[3.122, 8.056, 6.335], [7.345, 1.869, 1.369]], "Y": [[7.829, 10.332, 4.783], [5.854, 4.832, 1.837], [1.233, 0.336, 5.921], [2.92, 5.658, 3.669], [2.277, 2.59, 9.304], [9.008, 4.103, 9.81], [5.775, 3.084, 8.58], [3.647, 9.911, 9.003], [6.1, 7.175, 4.175], [0.505, 2.234, 1.987]]}}, "run_times": ["a learned potential's quench at 7 K/ps in LAMMPS, 4 melts to a run, 4 runs (401 atoms): 2,753 to 4,536 s each on 4 vCPUs (AMD EPYC).", "a learned potential's quench of 6 small cells in LAMMPS (81 atoms): 257 s on 4 vCPUs (AMD EPYC).", "r²SCAN relaxation, 6 runs (80 to 81 atoms): 31 to 97 s each on 16 vCPUs (Intel Xeon).", "r²SCAN single point, 6 runs (80 to 81 atoms): 8 to 16 s each on 16 vCPUs (Intel Xeon).", "HSE06 single point, 6 runs (80 to 81 atoms): 18 to 38 s each on 16 vCPUs (Intel Xeon)."]}